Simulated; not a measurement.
{"formula": "Ti2MoSn", "space_group": "Cmcm", "property": "plasma frequency and Fermi velocity", "method": {"name": "r²SCAN", "program": "Our DFT code and BoltzTraP2 26.3.1", "known_error": "In our tests on 28 metals, its plasma frequencies missed the measured ones by 13% in the median and were mostly too high, most of all in the magnets Fe and FeSn, at 1.7 and 2.6 times the measured."}, "notes": ["BoltzTraP2 interpolated the bands from 638 irreducible k-points. The sums over the Fermi surface are at 300 K, without spin–orbit coupling. The plasma frequency is Drude's, unscreened. All electrons are taken to have one mean free path λ, which isn't calculated. Correlations that make electrons heavier are left out."], "structure": {"cell": {"a": 6.262, "b": 9.515, "c": 4.601}, "sites": [["Ti", "8g", 0.2408, 0.1065, 0.25], ["Mo", "4c", 0, 0.8702, 0.25], ["Sn", "4c", 0, 0.3497, 0.25]], "relaxed_in": "r²SCAN", "starting_structure": "a guess, made by putting other elements into another crystal's structure, and relaxing or resizing it with learned potentials"}, "values": {"plasma_frequency_eV": 2.01, "rms_fermi_velocity_1e5_m_per_s": 2.87, "resistivity_times_mean_free_path_1e-16_ohm_m2": 36.7, "lowest_plasma_frequency_eV": 1.79, "highest_plasma_frequency_eV": 2.2, "resistivity_times_mean_free_path_along_best_axis_1e-16_ohm_m2": 31.1, "resistivity_times_mean_free_path_along_worst_axis_1e-16_ohm_m2": 41.9}, "ground_state": {"method": "r²SCAN", "program": "our DFT code", "energy_above_hull_meV_per_atom": 0, "magnetic_order": "none"}, "notes_on_the_results": {"notes": ["The plasma frequency is 2.20 eV along a, 2.01 along c and 1.79 along b, with a root mean square of 2.01. On their own k-mesh, these sums have 0.32 states per eV and atom at the Fermi level.", "The resistivity times λ is 31.1 × 10⁻¹⁶ Ω m² along a, 38.7 along c and 41.9 along b, with a harmonic mean of 36.7.", "The remaining notes are on the crystal's structure and ground state.", "An estimate puts this formula's other structure higher. It rests on a stored DFT result in ABINIT's r²SCAN, shifted by a fit to the scale of our DFT code's r²SCAN. Only the shift depends on a structure that a learned potential relaxed."]}, "run_times": {"this_property": ["Our DFT code, r²SCAN single point with band energies (8 atoms, 320 k-points, bands at 105 k-points): 19 s on 4 vCPUs (AMD EPYC).", "Our DFT code, r²SCAN single point with band energies, 4 runs (8 atoms, 320 k-points): from 10 s (bands at 248 k-points) to 14 s (bands at 320 k-points) on 16 vCPUs (AMD EPYC), summing to 48 s.", "BoltzTraP2, band interpolation and Boltzmann transport, 3 runs (8 atoms, 5 bands): from 4 s (105 irreducible k-points) to 6 s (638 irreducible k-points) on 4 vCPUs (AMD EPYC), summing to 15 s.", "Together these used 15 vCPU-minutes."]}}